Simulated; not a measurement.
{"material": "Pca2₁ ZrO₂(210) on Cmc2₁ Zn₂PN₃(100)", "family": "junctions of semiconductors and insulators", "design": {"substrate": "Zn2PN3", "film": "ZrO2 Pca2_1", "fit": 1}, "method": "One abrupt interface between two stoichiometric slabs in vacuum, at 0 K, with the film strained to the substrate. Indices are on the axes of each space group's standard setting. Each crystal was relaxed beforehand in r²SCAN+rVV10 in VASP. The learned potential PET-MAD ranked its faces and endings, and with D3 chose the arrangement, and but for magnetic metals and some other magnets set the film's thinning and inner displacements and each slab's far face, which DFT holds as they are. r²SCAN+rVV10 in our DFT code (PAW, 480 eV, dipole correction) relaxed up to 6 Å on each side of the interface, and the same atoms of each slab alone, for up to three pairs of endings. The values are those of the pair with the highest work of separation less the cost of its two cuts, which is the potential's less what the bare slabs gain in DFT. Band edges are those of the unstrained bulk crystals in HSE06, plus any spin–orbit shift from r²SCAN in VASP, lined up by the atoms' potentials in each slab's middle, and followed to the interface along any field there.", "check_against_measurements": {"summary": "The valence offsets were compared with published measurements on 103 pairs, whatever face was measured, and the conduction offsets on 40, many of them derived from measured gaps. They were 0.91 and 0.93 eV off (root mean square). Half of the valence offsets were within 0.38 eV, but 19 missed by over 1 eV, and the worst by 3.9 eV. Sorted afterwards, those with a face that is said to be made neutral by a partly filled plane, or with a warning of a field, did no better than predicting no change, and those with a gap of over 6 eV were about 1.2 eV off. The work and the dipole are unchecked. About a fifth of the library was added after this comparison: most of its magnets, ordered alloys and semimetals, every crystal of over 24 atoms, and those with Pr, Nd or a noble gas.", "properties": {"valence offset": {"bar": "missed, with a mean error in a change of 0.92 eV, against a bar of 0.35 and 1.76 for predicting no change", "least_change_taken_as_resolved": "0.95 eV"}, "conduction offset": {"bar": "missed, with a mean error in a change of 0.70 eV, against a bar of 0.35 and 1.42 for predicting no change", "least_change_taken_as_resolved": "0.95 eV"}}}, "warnings": ["Nothing tests how far the two crystals would react in time, or whether this interface could be grown. Other faces, endings or oxygen contents can give very different values."], "substrate": {"formula": "Zn2PN3", "space_group": "Cmc2_1", "lattice_lengths_A": [9.309, 5.438, 4.92], "face": "(100)", "cells_in_the_ending": 1, "outer_planes_before_relaxing": "Zn₂N₂, P₂N₂ at 1.5 Å, Zn₂N₂ at 3.0 Å", "on_the_relaxed_bare_face": "each element's outermost atom lies at a depth of 0.0 Å for N, 0.1 Å for Zn and 1.3 Å for P", "hse06_gap_eV": 4.21, "r2scan_rvv10_gap_without_spin_orbit_coupling_eV": 3.13, "spin_orbit_coupling_included": true, "bare_ionisation_energy_eV": 6.09, "bare_electron_affinity_eV": 1.88}, "film": {"formula": "ZrO2", "space_group": "Pca2_1", "lattice_lengths_A": [5.272, 5.064, 5.085], "face": "(210)", "cells_in_the_ending": 1, "outer_planes_before_relaxing": "ZrO, ZrO at 0.3 Å, O₃ at 0.7 Å, O₂ at 1.1 Å", "on_the_relaxed_bare_face": "each element's outermost atom lies at a depth of 0.0 Å for O and 0.7 Å for Zr", "note": "The lattice lengths are the unstrained crystal's, and the bare levels the strained film's.", "hse06_gap_eV": 5.5, "r2scan_rvv10_gap_without_spin_orbit_coupling_eV": 4.39, "spin_orbit_coupling_included": true, "bare_ionisation_energy_eV": 7.29, "bare_electron_affinity_eV": 1.79}, "fit": "1 cell of ZrO₂(210) on 2 of Zn₂PN₃(100), with [001] along [001], in 53.5 Å² and 192 atoms; the film is strained by −3.2% and −4.8% in the plane and +3.3% along its normal", "values": {"valence_offset_eV": -1.59, "conduction_offset_eV": -0.3, "work_of_separation_J_per_m2": 1.9, "shortest_distance_across_A": 1.94, "interface_dipole_eV": -0.39, "alignment": "staggered (type II), with the lower conduction edge in ZrO₂ and the higher valence edge in Zn₂PN₃"}, "standard_errors": {}, "definitions": {"valence_offset_eV": "The film's valence edge less the substrate's.", "conduction_offset_eV": "The film's conduction edge less the substrate's.", "work_of_separation_J_per_m2": "The energy to part the interface into two relaxed slabs, with the film still strained.", "shortest_distance_across_A": "The shortest distance between an atom of the substrate and one of the film.", "interface_dipole_eV": "How far joining raises the film's levels against the substrate's, from where a common vacuum level puts them."}, "search": ["the learned potential PET-MAD, with D3's dispersion, relaxed 32 placings, and has a work of separation of 1.96 J/m² for this one", "Zn₂PN₃ ends, before relaxing and in one cell of its face, in Zn₂N₂, P₂N₂ at 1.5 Å, Zn₂N₂ at 3.0 Å", "ZrO₂ ends, before relaxing and in one cell of its face, in ZrO, ZrO at 0.3 Å, O₃ at 0.7 Å, O₂ at 1.1 Å"], "other_endings": [], "bonding": "shortest distance across 1.94 Å (O–Zn, the film's atom first); contacts within 1.17 times their covalent radii and 0.7 Å of both atoms' shortest: O–Zn 7.5 per nm² at 1.94–2.15 Å, Zr–N 5.6 per nm² at 2.41–2.50 Å", "structure": {"cell_A": [[4.92, 0.0, 0.0], [0.0, 10.876, 0.0], [0.0, 0.0, 50.4]], "symbols": "Zn Zn N N P P N N N N Zn Zn Zn Zn N N P P N N N N Zn Zn Zn Zn N N P P N N N N Zn Zn Zn Zn N N P P N N N N Zn Zn Zn Zn N N P P N N N N Zn Zn Zn Zn N N P P N N N N Zn Zn Zn Zn N N P P N N N N Zn Zn Zn Zn N N P P N N N N Zn Zn O Zr Zr O O O O O O Zr Zr O O Zr Zr O O O O O O Zr Zr O O Zr Zr O O O O O O Zr Zr O O Zr Zr O O O O O O Zr Zr O O Zr Zr O O O O O O Zr Zr O O Zr Zr O O O O O O Zr Zr O O Zr Zr O O O O O O Zr Zr O O Zr Zr O O O O O O Zr Zr O", "substrate_atoms": 96, "positions_from_the_learned_potential_A": [[2.55, 3.49, 6.72], [0.09, 1.95, 6.71], [4.45, 3.79, 6.63], [1.99, 1.64, 6.63], [2.39, 0.88, 7.98], [4.85, 4.56, 7.98], [4.11, 0.65, 8.0], [1.65, 4.79, 8.0], [2.0, 1.65, 9.36], [4.46, 3.79, 9.35], [0.0, 1.85, 9.58], [2.47, 3.58, 9.58], [2.46, 0.87, 11.13], [4.92, 4.57, 11.13], [4.45, 1.07, 11.33], [1.99, 4.37, 11.33], [2.4, 3.59, 12.68], [4.86, 1.85, 12.68], [4.1, 3.36, 12.68], [1.64, 2.08, 12.68], [1.99, 4.37, 14.02], [4.45, 1.07, 14.02], [4.92, 4.57, 14.21], [2.46, 0.87, 14.21], [2.46, 3.58, 15.8], [4.92, 1.85, 15.8], [4.45, 3.79, 15.99], [1.99, 1.65, 15.99], [2.4, 0.87, 17.33], [4.86, 4.57, 17.33], [4.1, 0.64, 17.33], [1.64, 4.79, 17.33], [1.99, 1.67, 18.66], [4.44, 3.78, 18.66], [4.92, 1.85, 18.87], [2.46, 3.59, 18.88], [2.46, 0.9, 20.45], [0.02, 4.58, 20.4], [4.46, 1.07, 20.64], [2.0, 4.33, 20.68], [2.48, 3.56, 22.02], [4.85, 1.88, 21.98], [4.19, 3.41, 21.91], [1.66, 2.02, 22.05], [2.22, 4.24, 23.43], [4.28, 1.2, 23.34], [0.38, 4.72, 23.23], [2.28, 0.65, 23.53], [2.55, 8.92, 6.72], [0.09, 7.39, 6.71], [4.45, 9.23, 6.63], [1.99, 7.08, 6.63], [2.39, 6.32, 7.98], [4.85, 10.0, 7.98], [4.11, 6.09, 8.0], [1.65, 10.23, 8.0], [2.0, 7.09, 9.36], [4.46, 9.23, 9.35], [0.0, 7.29, 9.58], [2.47, 9.02, 9.58], [2.46, 6.3, 11.13], [4.92, 10.01, 11.13], [4.45, 6.5, 11.33], [1.99, 9.81, 11.33], [2.4, 9.02, 12.68], [4.86, 7.29, 12.68], [4.1, 8.8, 12.68], [1.64, 7.51, 12.68], [1.99, 9.81, 14.02], [4.45, 6.5, 14.02], [4.92, 10.01, 14.21], [2.46, 6.3, 14.21], [2.46, 9.02, 15.8], [4.92, 7.29, 15.8], [4.45, 9.22, 15.99], [1.99, 7.09, 15.99], [2.4, 6.31, 17.33], [4.86, 10.01, 17.33], [4.1, 6.08, 17.33], [1.64, 10.23, 17.33], [1.98, 7.09, 18.67], [4.43, 9.21, 18.66], [4.91, 7.28, 18.89], [2.44, 9.02, 18.9], [2.44, 6.28, 20.48], [4.89, 10.01, 20.42], [4.41, 6.48, 20.65], [1.97, 9.89, 20.63], [2.32, 9.0, 21.94], [4.87, 7.32, 21.95], [4.04, 8.83, 21.93], [1.61, 7.54, 21.79], [1.8, 9.63, 23.36], [4.73, 6.63, 23.39], [4.74, 10.15, 23.39], [3.21, 5.75, 24.18], [1.98, 6.47, 43.68], [3.2, 7.77, 42.89], [1.28, 2.38, 43.08], [2.34, 0.91, 43.77], [2.5, 3.92, 42.82], [0.01, 4.07, 42.7], [2.01, 9.31, 42.69], [4.5, 9.41, 42.58], [4.53, 1.65, 42.23], [3.27, 0.06, 42.16], [1.28, 5.47, 42.06], [4.57, 6.77, 41.84], [2.05, 1.98, 41.21], [3.73, 3.36, 41.18], [0.89, 8.97, 40.95], [2.15, 7.25, 41.1], [2.25, 10.47, 40.43], [4.7, 10.66, 40.26], [2.4, 4.77, 40.31], [4.91, 4.88, 40.16], [4.24, 8.28, 39.8], [3.63, 6.42, 39.75], [1.11, 1.15, 39.47], [4.3, 2.3, 39.49], [1.69, 8.81, 38.73], [3.54, 9.85, 38.67], [1.13, 4.64, 38.41], [1.81, 2.78, 38.35], [2.38, 6.28, 38.05], [4.81, 6.36, 37.94], [2.35, 0.45, 37.85], [4.84, 0.53, 37.73], [4.2, 4.04, 37.5], [3.58, 2.16, 37.37], [1.15, 7.8, 37.1], [4.17, 8.8, 37.08], [1.7, 4.61, 36.29], [3.61, 5.62, 36.27], [1.12, 0.38, 36.0], [1.74, 9.37, 35.87], [2.38, 2.0, 35.64], [4.81, 2.08, 35.53], [2.35, 7.05, 35.43], [4.84, 7.13, 35.32], [4.2, 10.64, 35.08], [3.58, 8.75, 34.96], [1.15, 3.52, 34.68], [4.17, 4.52, 34.67], [1.7, 0.34, 33.87], [3.61, 1.34, 33.86], [1.12, 6.98, 33.58], [1.74, 5.09, 33.46], [2.38, 8.6, 33.22], [4.81, 8.68, 33.11], [2.35, 2.77, 33.02], [4.84, 2.85, 32.9], [4.2, 6.36, 32.67], [3.58, 4.48, 32.54], [1.15, 10.11, 32.27], [4.17, 0.24, 32.25], [1.7, 6.93, 31.46], [3.61, 7.94, 31.44], [1.12, 2.7, 31.17], [1.74, 0.82, 31.04], [2.38, 4.32, 30.81], [4.81, 4.4, 30.7], [2.35, 9.37, 30.6], [4.85, 9.44, 30.49], [4.21, 2.08, 30.25], [3.59, 0.2, 30.14], [1.13, 5.85, 29.89], [4.11, 6.84, 29.84], [1.77, 2.61, 29.03], [3.59, 3.65, 29.06], [1.12, 9.32, 28.76], [1.67, 7.42, 28.62], [2.42, 0.03, 28.33], [4.85, 0.19, 28.34], [2.31, 5.1, 28.24], [4.77, 5.2, 28.18], [4.17, 8.72, 27.91], [3.51, 6.83, 27.75], [1.24, 1.53, 27.35], [4.43, 2.82, 27.32], [1.76, 9.12, 26.57], [3.65, 10.26, 26.62], [0.97, 4.92, 26.52], [2.02, 3.19, 26.23], [2.3, 6.35, 25.77], [4.83, 6.75, 26.18], [2.43, 0.8, 25.63], [4.89, 0.85, 25.87], [4.59, 4.26, 25.03], [3.74, 2.44, 25.34], [1.03, 8.02, 25.08], [4.27, 9.14, 25.01]], "relaxed_positions_A": [[2.55, 3.49, 6.72], [0.09, 1.95, 6.71], [4.45, 3.79, 6.63], [1.99, 1.64, 6.63], [2.39, 0.88, 7.98], [4.85, 4.56, 7.98], [4.11, 0.65, 8.0], [1.65, 4.79, 8.0], [2.0, 1.65, 9.36], [4.46, 3.79, 9.35], [0.0, 1.85, 9.58], [2.47, 3.58, 9.58], [2.46, 0.87, 11.13], [4.92, 4.57, 11.13], [4.45, 1.07, 11.33], [1.99, 4.37, 11.33], [2.4, 3.59, 12.68], [4.86, 1.85, 12.68], [4.1, 3.36, 12.68], [1.64, 2.08, 12.68], [1.99, 4.37, 14.02], [4.45, 1.07, 14.02], [4.92, 4.57, 14.21], [2.46, 0.87, 14.21], [2.46, 3.58, 15.8], [4.92, 1.85, 15.8], [4.45, 3.79, 15.99], [1.99, 1.65, 15.99], [2.4, 0.87, 17.33], [4.86, 4.57, 17.33], [4.1, 0.64, 17.33], [1.64, 4.79, 17.33], [1.99, 1.66, 18.67], [4.45, 3.78, 18.67], [4.92, 1.85, 18.86], [2.46, 3.59, 18.87], [2.47, 0.9, 20.45], [0.04, 4.59, 20.4], [4.46, 1.07, 20.64], [2.0, 4.32, 20.69], [2.49, 3.55, 22.02], [4.86, 1.88, 21.98], [4.2, 3.41, 21.92], [1.66, 2.02, 22.05], [2.23, 4.21, 23.45], [4.29, 1.21, 23.35], [0.39, 4.71, 23.23], [2.3, 0.64, 23.51], [2.55, 8.92, 6.72], [0.09, 7.39, 6.71], [4.45, 9.23, 6.63], [1.99, 7.08, 6.63], [2.39, 6.32, 7.98], [4.85, 10.0, 7.98], [4.11, 6.09, 8.0], [1.65, 10.23, 8.0], [2.0, 7.09, 9.36], [4.46, 9.23, 9.35], [0.0, 7.29, 9.58], [2.47, 9.02, 9.58], [2.46, 6.3, 11.13], [4.92, 10.01, 11.13], [4.45, 6.5, 11.33], [1.99, 9.81, 11.33], [2.4, 9.02, 12.68], [4.86, 7.29, 12.68], [4.1, 8.8, 12.68], [1.64, 7.51, 12.68], [1.99, 9.81, 14.02], [4.45, 6.5, 14.02], [4.92, 10.01, 14.21], [2.46, 6.3, 14.21], [2.46, 9.02, 15.8], [4.92, 7.29, 15.8], [4.45, 9.22, 15.99], [1.99, 7.09, 15.99], [2.4, 6.31, 17.33], [4.86, 10.01, 17.33], [4.1, 6.08, 17.33], [1.64, 10.23, 17.33], [1.98, 7.08, 18.68], [4.44, 9.21, 18.67], [4.91, 7.28, 18.88], [2.44, 9.02, 18.89], [2.45, 6.27, 20.47], [4.9, 10.01, 20.43], [4.42, 6.48, 20.66], [1.97, 9.88, 20.65], [2.34, 8.99, 21.95], [4.89, 7.32, 21.95], [4.05, 8.82, 21.94], [1.62, 7.53, 21.79], [1.81, 9.61, 23.38], [4.75, 6.64, 23.41], [4.75, 10.15, 23.38], [3.21, 5.75, 24.17], [1.98, 6.5, 43.7], [3.21, 7.79, 42.9], [1.28, 2.41, 43.09], [2.34, 0.94, 43.79], [2.5, 3.94, 42.83], [0.02, 4.1, 42.71], [2.01, 9.33, 42.7], [4.51, 9.43, 42.59], [4.54, 1.68, 42.25], [3.28, 0.08, 42.17], [1.28, 5.49, 42.08], [4.58, 6.79, 41.85], [2.06, 2.01, 41.22], [3.73, 3.38, 41.19], [0.9, 9.0, 40.96], [2.16, 7.28, 41.11], [2.26, 10.5, 40.44], [4.71, 10.68, 40.27], [2.41, 4.8, 40.32], [4.92, 4.91, 40.17], [4.25, 8.31, 39.81], [3.64, 6.44, 39.76], [1.11, 1.18, 39.49], [4.31, 2.33, 39.51], [1.7, 8.83, 38.74], [3.55, 9.88, 38.69], [1.14, 4.67, 38.42], [1.81, 2.8, 38.36], [2.39, 6.3, 38.07], [4.82, 6.39, 37.95], [2.36, 0.48, 37.86], [4.85, 0.56, 37.74], [4.21, 4.06, 37.51], [3.59, 2.18, 37.38], [1.15, 7.82, 37.11], [4.17, 8.82, 37.09], [1.71, 4.64, 36.3], [3.61, 5.64, 36.28], [1.13, 0.4, 36.01], [1.75, 9.4, 35.88], [2.39, 2.03, 35.65], [4.82, 2.11, 35.54], [2.36, 7.07, 35.44], [4.85, 7.16, 35.33], [4.21, 10.66, 35.09], [3.59, 8.78, 34.97], [1.15, 3.54, 34.69], [4.17, 4.54, 34.68], [1.71, 0.36, 33.88], [3.61, 1.36, 33.87], [1.13, 7.0, 33.59], [1.75, 5.12, 33.47], [2.39, 8.62, 33.24], [4.82, 8.71, 33.12], [2.36, 2.79, 33.03], [4.85, 2.88, 32.91], [4.21, 6.38, 32.68], [3.59, 4.5, 32.55], [1.15, 10.14, 32.28], [4.17, 0.26, 32.26], [1.71, 6.96, 31.47], [3.61, 7.96, 31.45], [1.13, 2.72, 31.18], [1.75, 0.84, 31.05], [2.39, 4.34, 30.82], [4.82, 4.43, 30.71], [2.36, 9.39, 30.61], [4.86, 9.46, 30.51], [4.21, 2.11, 30.27], [3.6, 0.22, 30.14], [1.13, 5.87, 29.89], [4.11, 6.87, 29.86], [1.77, 2.65, 29.05], [3.6, 3.67, 29.06], [1.13, 9.35, 28.76], [1.66, 7.44, 28.62], [2.42, 0.07, 28.34], [4.86, 0.22, 28.35], [2.32, 5.12, 28.26], [4.78, 5.23, 28.19], [4.17, 8.76, 27.94], [3.52, 6.86, 27.75], [1.24, 1.57, 27.35], [4.43, 2.84, 27.33], [1.77, 9.15, 26.58], [3.66, 10.29, 26.62], [0.97, 4.95, 26.52], [2.03, 3.23, 26.25], [2.31, 6.38, 25.77], [4.84, 6.78, 26.2], [2.43, 0.82, 25.65], [4.89, 0.89, 25.88], [4.6, 4.29, 25.05], [3.73, 2.46, 25.33], [1.04, 8.05, 25.07], [4.29, 9.17, 25.04]], "largest_force_eV_per_A": 0.044}, "notes_on_the_results": {"warnings": ["In the slab of ZrO₂, the elements' potentials have shifted from the bulk's by amounts that differ by 0.41 eV, and their mean places its edges."]}, "run_times": ["structure search with the learned potential PET-MAD and D3 (192 atoms): 550 s on 16 vCPUs (Intel Xeon).", "r²SCAN+rVV10 potentials and edges of a bulk crystal in our DFT code, 2 runs (12 atoms): 5 to 8 s each on 16 vCPUs (AMD EPYC, Intel Xeon).", "HSE06 band edges of a bulk crystal in our DFT code, 2 runs (12 atoms): 8 to 9 s each on 16 vCPUs (AMD EPYC).", "r²SCAN+rVV10 relaxation of a slab in our DFT code, 3 runs (96 to 192 atoms): 75 to 719 s each on 16 vCPUs (AMD EPYC).", "r²SCAN+rVV10 single point of a slab in our DFT code, 3 runs (96 to 192 atoms): 43 to 150 s each on 16 vCPUs (AMD EPYC)."]}